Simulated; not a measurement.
{"material": "Pca2₁ ZrO₂(210) on Pnnm FeAs₂(010)", "family": "junctions of semiconductors and insulators", "design": {"substrate": "FeAs2", "film": "ZrO2 Pca2_1", "fit": 1}, "method": "One abrupt interface between two stoichiometric slabs in vacuum, at 0 K, with the film strained to the substrate. Indices are on the axes of each space group's standard setting. Each crystal was relaxed beforehand in r²SCAN+rVV10 in VASP. The learned potential PET-MAD ranked its faces and endings, and with D3 chose the arrangement, and but for magnetic metals and some other magnets set the film's thinning and inner displacements and each slab's far face, which DFT holds as they are. r²SCAN+rVV10 in our DFT code (PAW, 480 eV, dipole correction) relaxed up to 6 Å on each side of the interface, and the same atoms of each slab alone, for up to three pairs of endings. The values are those of the pair with the highest work of separation less the cost of its two cuts, which is the potential's less what the bare slabs gain in DFT. Band edges are those of the unstrained bulk crystals in HSE06, plus any spin–orbit shift from r²SCAN in VASP, lined up by the atoms' potentials in each slab's middle, and followed to the interface along any field there.", "check_against_measurements": {"summary": "The valence offsets were compared with published measurements on 103 pairs, whatever face was measured, and the conduction offsets on 40, many of them derived from measured gaps. They were 0.91 and 0.93 eV off (root mean square). Half of the valence offsets were within 0.38 eV, but 19 missed by over 1 eV, and the worst by 3.9 eV. Sorted afterwards, those with a face that is said to be made neutral by a partly filled plane, or with a warning of a field, did no better than predicting no change, and those with a gap of over 6 eV were about 1.2 eV off. The work and the dipole are unchecked. About a fifth of the library was added after this comparison: most of its magnets, ordered alloys and semimetals, every crystal of over 24 atoms, and those with Pr, Nd or a noble gas.", "properties": {"valence offset": {"bar": "missed, with a mean error in a change of 0.92 eV, against a bar of 0.35 and 1.76 for predicting no change", "least_change_taken_as_resolved": "0.95 eV"}, "conduction offset": {"bar": "missed, with a mean error in a change of 0.70 eV, against a bar of 0.35 and 1.42 for predicting no change", "least_change_taken_as_resolved": "0.95 eV"}}}, "warnings": ["FeAs₂ is taken to have no magnetic order, and so has no spin here, whether or not r²SCAN would give it a moment.", "Nothing tests how far the two crystals would react in time, or whether this interface could be grown. Other faces, endings or oxygen contents can give very different values."], "substrate": {"formula": "FeAs2", "space_group": "Pnnm", "lattice_lengths_A": [5.241, 5.952, 2.864], "face": "(010)", "cells_in_the_ending": 1, "outer_planes_before_relaxing": "As, Fe at 0.8 Å, As at 1.6 Å, As at 3.0 Å", "on_the_relaxed_bare_face": "each element's outermost atom lies at a depth of 0.0 Å for As and 1.0 Å for Fe", "hse06_gap_eV": 1.32, "r2scan_rvv10_gap_without_spin_orbit_coupling_eV": 0.52, "spin_orbit_coupling_included": true, "bare_ionisation_energy_eV": 5.92, "bare_electron_affinity_eV": 4.6}, "film": {"formula": "ZrO2", "space_group": "Pca2_1", "lattice_lengths_A": [5.272, 5.064, 5.085], "face": "(210)", "cells_in_the_ending": 1, "outer_planes_before_relaxing": "ZrO, ZrO at 0.3 Å, O₃ at 0.7 Å, O₂ at 1.1 Å", "on_the_relaxed_bare_face": "each element's outermost atom lies at a depth of 0.0 Å for O and 0.7 Å for Zr", "note": "The lattice lengths are the unstrained crystal's, and the bare levels the strained film's.", "hse06_gap_eV": 5.5, "r2scan_rvv10_gap_without_spin_orbit_coupling_eV": 4.39, "spin_orbit_coupling_included": true, "bare_ionisation_energy_eV": 7.69, "bare_electron_affinity_eV": 2.19}, "fit": "1 cell of ZrO₂(210) on 4 of FeAs₂(010), with [001] along [100], in 60.0 Å² and 192 atoms; the film is strained by +3.1% and +0.3% in the plane and −0.8% along its normal", "values": {"valence_offset_eV": -2.02, "conduction_offset_eV": 2.15, "work_of_separation_J_per_m2": 0.96, "shortest_distance_across_A": 2.16, "interface_dipole_eV": -0.25, "alignment": "straddling (type I), with the lower conduction edge in FeAs₂ and the higher valence edge in FeAs₂"}, "standard_errors": {}, "definitions": {"valence_offset_eV": "The film's valence edge less the substrate's.", "conduction_offset_eV": "The film's conduction edge less the substrate's.", "work_of_separation_J_per_m2": "The energy to part the interface into two relaxed slabs, with the film still strained.", "shortest_distance_across_A": "The shortest distance between an atom of the substrate and one of the film.", "interface_dipole_eV": "How far joining raises the film's levels against the substrate's, from where a common vacuum level puts them."}, "search": ["the learned potential PET-MAD, with D3's dispersion, relaxed 32 placings, and has a work of separation of 1.12 J/m² for this one", "FeAs₂ ends, before relaxing and in one cell of its face, in As, Fe at 0.8 Å, As at 1.6 Å, As at 3.0 Å", "ZrO₂ ends, before relaxing and in one cell of its face, in ZrO, ZrO at 0.3 Å, O₃ at 0.7 Å, O₂ at 1.1 Å"], "other_endings": [], "bonding": "shortest distance across 2.16 Å (O–Fe, the film's atom first); contacts within 1.17 times their covalent radii and 0.7 Å of both atoms' shortest: O–Fe 3.3 per nm² at 2.16–2.25 Å, Zr–As 6.7 per nm² at 2.71–3.33 Å", "structure": {"cell_A": [[0.0, 5.241, 0.0], [-11.454, 0.0, 0.0], [0.0, 0.0, 56.0]], "symbols": "As Fe As As Fe As As Fe As As Fe As As Fe As As Fe As As Fe As As Fe As As Fe As As Fe As As Fe As As Fe As As Fe As As Fe As As Fe As As Fe As As Fe As As Fe As As Fe As As Fe As As Fe As As Fe As As Fe As As Fe As As Fe As As Fe As As Fe As As Fe As As Fe As As Fe As As Fe As As Fe As O Zr Zr O O O O O O Zr Zr O O Zr Zr O O O O O O Zr Zr O O Zr Zr O O O O O O Zr Zr O O Zr Zr O O O O O O Zr Zr O O Zr Zr O O O O O O Zr Zr O O Zr Zr O O O O O O Zr Zr O O Zr Zr O O O O O O Zr Zr O O Zr Zr O O O O O O Zr Zr O", "substrate_atoms": 96, "positions_from_the_learned_potential_A": [[-8.59, 4.29, 7.12], [-7.16, 2.69, 8.07], [-8.59, 0.96, 8.76], [-7.16, 3.56, 10.15], [-8.59, 0.0, 10.93], [-7.16, 1.67, 11.75], [-8.59, 4.31, 13.07], [-7.16, 2.62, 13.89], [-8.59, 0.94, 14.71], [-7.16, 3.56, 16.05], [-8.59, 0.0, 16.87], [-7.16, 1.69, 17.68], [-8.59, 4.31, 19.02], [-7.16, 2.62, 19.84], [-8.59, 0.94, 20.66], [-7.16, 3.56, 22.0], [-8.59, 0.0, 22.82], [-7.16, 1.69, 23.64], [-8.59, 4.29, 24.96], [-7.16, 2.62, 25.78], [-8.58, 0.93, 26.58], [-7.16, 3.55, 27.95], [-8.56, 0.07, 28.72], [-7.14, 1.72, 29.57], [-5.72, 4.29, 7.12], [-4.3, 2.69, 8.07], [-5.72, 0.96, 8.76], [-4.29, 3.56, 10.15], [-5.72, 0.0, 10.93], [-4.29, 1.67, 11.75], [-5.73, 4.31, 13.07], [-4.3, 2.62, 13.89], [-5.73, 0.94, 14.71], [-4.3, 3.56, 16.05], [-5.73, 0.0, 16.87], [-4.3, 1.69, 17.68], [-5.73, 4.31, 19.02], [-4.3, 2.62, 19.84], [-5.73, 0.94, 20.66], [-4.3, 3.56, 22.0], [-5.73, 0.0, 22.82], [-4.3, 1.69, 23.64], [-5.74, 4.31, 24.97], [-4.31, 2.63, 25.76], [-5.74, 0.93, 26.61], [-4.29, 3.64, 27.86], [-5.74, 0.01, 28.78], [-4.25, 1.76, 29.35], [-2.86, 4.29, 7.12], [-1.43, 2.69, 8.07], [-2.86, 0.96, 8.76], [-1.43, 3.56, 10.15], [-2.86, 0.0, 10.93], [-1.43, 1.67, 11.75], [-2.86, 4.31, 13.07], [-1.43, 2.62, 13.89], [-2.86, 0.94, 14.71], [-1.43, 3.56, 16.05], [-2.86, 0.0, 16.87], [-1.43, 1.69, 17.68], [-2.86, 4.31, 19.02], [-1.43, 2.62, 19.84], [-2.86, 0.94, 20.66], [-1.43, 3.56, 22.0], [-2.86, 0.0, 22.82], [-1.43, 1.69, 23.64], [-2.86, 4.29, 24.94], [-1.43, 2.62, 25.77], [-2.87, 0.94, 26.54], [-1.43, 3.57, 27.91], [-2.84, 0.07, 28.63], [-1.45, 1.73, 29.5], [-11.45, 4.29, 7.12], [-10.02, 2.69, 8.07], [-11.45, 0.96, 8.76], [-10.02, 3.56, 10.15], [-11.45, 0.0, 10.93], [-10.02, 1.67, 11.75], [0.0, 4.31, 13.07], [-10.02, 2.62, 13.89], [0.0, 0.94, 14.71], [-10.02, 3.56, 16.05], [0.0, 0.0, 16.87], [-10.02, 1.69, 17.68], [0.0, 4.31, 19.02], [-10.02, 2.62, 19.84], [0.0, 0.94, 20.66], [-10.02, 3.56, 22.0], [0.0, 0.0, 22.82], [-10.02, 1.69, 23.64], [-11.45, 4.31, 24.96], [-10.02, 2.62, 25.77], [-0.0, 0.93, 26.59], [-10.02, 3.6, 27.9], [-0.03, 0.02, 28.74], [-10.03, 1.68, 29.41], [-2.79, 1.77, 48.86], [-4.14, 2.94, 48.05], [-9.91, 0.96, 48.21], [-8.4, 2.03, 48.88], [-0.08, 2.19, 48.11], [-0.2, 4.91, 47.92], [-5.76, 1.77, 47.92], [-5.84, 4.33, 47.84], [-9.15, 4.42, 47.53], [-7.47, 3.15, 47.48], [-1.71, 0.93, 47.37], [-3.01, 4.41, 47.2], [-9.63, 1.82, 46.42], [-11.05, 3.54, 46.54], [-5.52, 0.57, 46.26], [-3.63, 1.84, 46.36], [-7.12, 1.97, 45.82], [-7.19, 4.63, 45.59], [-1.09, 2.2, 45.71], [-1.16, 4.81, 45.5], [-4.73, 4.13, 45.19], [-2.79, 3.51, 45.16], [-8.71, 0.74, 44.86], [-9.94, 4.25, 44.9], [-5.29, 1.49, 44.18], [-6.42, 3.33, 44.11], [-0.88, 0.83, 43.84], [-10.45, 1.57, 43.84], [-2.62, 2.1, 43.54], [-2.71, 4.73, 43.36], [-8.02, 2.12, 43.37], [-8.11, 4.74, 43.19], [-0.27, 4.18, 42.89], [-9.81, 3.43, 42.89], [-4.23, 0.81, 42.6], [-5.39, 4.18, 42.58], [-0.83, 1.56, 41.82], [-1.98, 3.43, 41.81], [-7.86, 0.81, 41.51], [-5.95, 1.56, 41.51], [-9.56, 2.1, 41.22], [-9.66, 4.73, 41.04], [-3.51, 2.12, 41.05], [-3.6, 4.74, 40.87], [-7.21, 4.18, 40.57], [-5.31, 3.43, 40.57], [-11.18, 0.81, 40.28], [-0.89, 4.18, 40.26], [-7.77, 1.56, 39.5], [-8.93, 3.43, 39.49], [-3.35, 0.81, 39.19], [-1.45, 1.56, 39.19], [-5.06, 2.1, 38.9], [-5.15, 4.73, 38.72], [-10.46, 2.12, 38.73], [-10.55, 4.74, 38.55], [-2.71, 4.18, 38.25], [-0.8, 3.43, 38.25], [-6.67, 0.81, 37.96], [-7.83, 4.18, 37.94], [-3.27, 1.56, 37.18], [-4.43, 3.43, 37.17], [-10.3, 0.81, 36.88], [-8.39, 1.56, 36.87], [-0.55, 2.1, 36.58], [-0.64, 4.73, 36.4], [-5.95, 2.12, 36.41], [-6.08, 4.73, 36.17], [-9.65, 4.23, 35.86], [-7.78, 3.43, 35.92], [-2.23, 0.74, 35.66], [-3.39, 4.15, 35.57], [-10.17, 1.66, 34.87], [-11.4, 3.39, 34.88], [-5.86, 0.88, 34.58], [-3.95, 1.55, 34.59], [-7.48, 2.15, 34.3], [-7.57, 4.78, 33.94], [-1.46, 2.05, 34.21], [-1.56, 4.63, 33.93], [-5.05, 4.43, 33.31], [-3.17, 3.26, 33.53], [-9.1, 0.88, 33.28], [-10.53, 4.46, 33.25], [-5.68, 1.78, 32.55], [-6.89, 3.53, 32.32], [-1.17, 0.59, 32.28], [-10.98, 1.82, 32.31], [-2.85, 1.73, 32.12], [-2.86, 4.42, 31.76], [-8.51, 2.32, 32.02], [-8.57, 4.8, 31.46], [-0.22, 4.71, 30.72], [-10.17, 3.56, 31.43], [-4.46, 0.39, 31.64], [-5.85, 4.43, 30.73]], "relaxed_positions_A": [[-8.59, 4.29, 7.12], [-7.16, 2.69, 8.07], [-8.59, 0.96, 8.76], [-7.16, 3.56, 10.15], [-8.59, 0.0, 10.93], [-7.16, 1.67, 11.75], [-8.59, 4.31, 13.07], [-7.16, 2.62, 13.89], [-8.59, 0.94, 14.71], [-7.16, 3.56, 16.05], [-8.59, 0.0, 16.87], [-7.16, 1.69, 17.68], [-8.59, 4.31, 19.02], [-7.16, 2.62, 19.84], [-8.59, 0.94, 20.66], [-7.16, 3.56, 22.0], [-8.59, 0.0, 22.82], [-7.16, 1.69, 23.64], [-8.59, 4.3, 24.98], [-7.16, 2.62, 25.8], [-8.59, 0.94, 26.61], [-7.16, 3.53, 28.0], [-8.57, 0.06, 28.71], [-7.14, 1.7, 29.65], [-5.72, 4.29, 7.12], [-4.3, 2.69, 8.07], [-5.72, 0.96, 8.76], [-4.29, 3.56, 10.15], [-5.72, 0.0, 10.93], [-4.29, 1.67, 11.75], [-5.73, 4.31, 13.07], [-4.3, 2.62, 13.89], [-5.73, 0.94, 14.71], [-4.3, 3.56, 16.05], [-5.73, 0.0, 16.87], [-4.3, 1.69, 17.68], [-5.73, 4.31, 19.02], [-4.3, 2.62, 19.84], [-5.73, 0.94, 20.66], [-4.3, 3.56, 22.0], [-5.73, 0.0, 22.82], [-4.3, 1.69, 23.64], [-5.74, 4.3, 24.98], [-4.3, 2.62, 25.79], [-5.74, 0.93, 26.63], [-4.31, 3.61, 27.91], [-5.74, 0.02, 28.76], [-4.27, 1.74, 29.45], [-2.86, 4.29, 7.12], [-1.43, 2.69, 8.07], [-2.86, 0.96, 8.76], [-1.43, 3.56, 10.15], [-2.86, 0.0, 10.93], [-1.43, 1.67, 11.75], [-2.86, 4.31, 13.07], [-1.43, 2.62, 13.89], [-2.86, 0.94, 14.71], [-1.43, 3.56, 16.05], [-2.86, 0.0, 16.87], [-1.43, 1.69, 17.68], [-2.86, 4.31, 19.02], [-1.43, 2.62, 19.84], [-2.86, 0.94, 20.66], [-1.43, 3.56, 22.0], [-2.86, 0.0, 22.82], [-1.43, 1.69, 23.64], [-2.86, 4.29, 24.97], [-1.42, 2.62, 25.79], [-2.86, 0.94, 26.57], [-1.42, 3.56, 27.97], [-2.85, 0.06, 28.64], [-1.43, 1.7, 29.59], [-11.45, 4.29, 7.12], [-10.02, 2.69, 8.07], [-11.45, 0.96, 8.76], [-10.02, 3.56, 10.15], [-11.45, 0.0, 10.93], [-10.02, 1.67, 11.75], [0.0, 4.31, 13.07], [-10.02, 2.62, 13.89], [0.0, 0.94, 14.71], [-10.02, 3.56, 16.05], [0.0, 0.0, 16.87], [-10.02, 1.69, 17.68], [0.0, 4.31, 19.02], [-10.02, 2.62, 19.84], [0.0, 0.94, 20.66], [-10.02, 3.56, 22.0], [0.0, 0.0, 22.82], [-10.02, 1.69, 23.64], [-11.45, 4.3, 24.97], [-10.02, 2.62, 25.78], [0.01, 0.93, 26.61], [-10.02, 3.57, 27.94], [-0.02, 0.03, 28.74], [-10.02, 1.7, 29.49], [-2.8, 1.75, 49.0], [-4.15, 2.92, 48.19], [-9.92, 0.95, 48.35], [-8.41, 2.02, 49.02], [-0.09, 2.17, 48.25], [-0.21, 4.9, 48.06], [-5.78, 1.75, 48.06], [-5.85, 4.31, 47.98], [-9.17, 4.4, 47.67], [-7.48, 3.14, 47.62], [-1.73, 0.92, 47.51], [-3.02, 4.39, 47.34], [-9.64, 1.8, 46.56], [-11.06, 3.52, 46.68], [-5.53, 0.56, 46.4], [-3.64, 1.82, 46.5], [-7.13, 1.95, 45.96], [-7.21, 4.61, 45.73], [-1.11, 2.18, 45.85], [-1.18, 4.8, 45.64], [-4.74, 4.11, 45.33], [-2.8, 3.5, 45.3], [-8.72, 0.73, 45.0], [-9.95, 4.23, 45.04], [-5.3, 1.48, 44.32], [-6.43, 3.32, 44.25], [-0.9, 0.81, 43.98], [-10.47, 1.56, 43.98], [-2.63, 2.09, 43.68], [-2.72, 4.71, 43.5], [-8.03, 2.1, 43.51], [-8.12, 4.72, 43.33], [-0.28, 4.16, 43.03], [-9.83, 3.41, 43.03], [-4.25, 0.79, 42.74], [-5.4, 4.17, 42.72], [-0.84, 1.55, 41.96], [-2.0, 3.41, 41.95], [-7.87, 0.79, 41.65], [-5.97, 1.54, 41.65], [-9.58, 2.09, 41.36], [-9.67, 4.71, 41.18], [-3.52, 2.1, 41.19], [-3.62, 4.72, 41.01], [-7.23, 4.16, 40.71], [-5.32, 3.41, 40.71], [-11.19, 0.79, 40.42], [-0.9, 4.17, 40.4], [-7.79, 1.55, 39.64], [-8.95, 3.41, 39.63], [-3.36, 0.79, 39.34], [-1.46, 1.54, 39.33], [-5.07, 2.09, 39.04], [-5.16, 4.71, 38.86], [-10.47, 2.1, 38.87], [-10.56, 4.72, 38.69], [-2.72, 4.16, 38.39], [-0.81, 3.41, 38.39], [-6.69, 0.79, 38.1], [-7.85, 4.17, 38.08], [-3.28, 1.55, 37.32], [-4.44, 3.41, 37.31], [-10.31, 0.79, 37.02], [-8.41, 1.54, 37.01], [-0.56, 2.09, 36.72], [-0.66, 4.71, 36.54], [-5.96, 2.1, 36.55], [-6.1, 4.72, 36.32], [-9.66, 4.22, 35.99], [-7.79, 3.41, 36.04], [-2.25, 0.72, 35.79], [-3.42, 4.12, 35.72], [-10.17, 1.65, 35.02], [-11.42, 3.37, 35.01], [-5.88, 0.86, 34.72], [-3.96, 1.52, 34.74], [-7.5, 2.11, 34.46], [-7.58, 4.75, 34.08], [-1.49, 2.05, 34.37], [-1.59, 4.62, 34.08], [-5.06, 4.44, 33.45], [-3.18, 3.23, 33.66], [-9.1, 0.87, 33.43], [-10.6, 4.5, 33.39], [-5.66, 1.81, 32.7], [-6.89, 3.54, 32.41], [-1.14, 0.55, 32.41], [-11.01, 1.85, 32.5], [-2.83, 1.7, 32.27], [-2.87, 4.4, 31.9], [-8.53, 2.33, 32.18], [-8.59, 4.81, 31.63], [-0.19, 4.72, 30.83], [-10.18, 3.54, 31.6], [-4.45, 0.4, 31.8], [-5.86, 4.48, 30.86]], "largest_force_eV_per_A": 0.06}, "run_times": ["structure search with the learned potential PET-MAD and D3 (192 atoms): 366 s on 16 vCPUs (AMD EPYC).", "r²SCAN+rVV10 potentials and edges of a bulk crystal in our DFT code, 2 runs (6 to 12 atoms): 8 to 11 s each on 16 vCPUs (AMD EPYC, Intel Xeon).", "HSE06 band edges of a bulk crystal in our DFT code, 2 runs (6 to 12 atoms): 8 s each on 16 vCPUs (AMD EPYC).", "r²SCAN+rVV10 relaxation of a slab in our DFT code, 4 runs (96 to 192 atoms): 192 to 3,978 s each on 16 vCPUs (AMD EPYC, Intel Xeon).", "r²SCAN+rVV10 single point of a slab in our DFT code, 3 runs (96 to 192 atoms): 49 to 282 s each on 16 vCPUs (AMD EPYC, Intel Xeon)."]}